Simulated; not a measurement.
{"property": "local vibrational modes of a defect", "host": "hafnon, HfSiO₄", "formula": "HfSiO4", "defect": "Si on a site of Hf paired with an interstitial H", "symbol": "Si_Hf–H_i", "charge": "-1", "space_group_of_the_host": "I4_1/amd", "series": ["Local modes of an interstitial H paired with another defect, in hafnon, HfSiO₄", "Local modes of Si_Hf–H_i in hafnon, HfSiO₄, by charge", "Local modes of Si_Hf–H_i(-1) across hosts"], "method": "Every value is calculated by DFT, and not measured, in the plane-wave PAW program VASP 6.6.1, and is in the meta-GGA r²SCAN unless it's under another method's name. The cell has 96 sites, on the lattice of r²SCAN in our DFT code, with one mean-value k-point, a cutoff of 500 eV and the PAW files H_GW, Hf_sv_GW, O_GW_new and Si. Its charge has a uniform background, and its forces no correction for that. Each run began with a rough one in PBEsol, from neutral atoms, whose mismatch in charge can set off a BRMIX warning there. The form and spin that it starts from were the lowest at this charge in HSE06, in a search of many sites, shapes and spins in our DFT code, on an earlier build, in which this charge is stable for some Fermi levels. That leaves out states whose carrier spreads into the host's bands. Such a search misses a lower form in about 4% of cases. r²SCAN relaxed that start, and moved each light atom (H#1 and Si#2) by ±0.02 Å along three axes. The other force constants began as the perfect supercell's in r²SCAN, with guessed springs for new bonds. Those that a local mode needs were then calculated, by further moves along it, until at least 95% of it lay along calculated moves. That analysis is by our own code. To compare methods, the screened hybrid HSE06 and the GGAs PBEsol and RPBE were each set to relax the defect in that cell, and to move it there along the highest of those modes, up to three (only the highest of a degenerate set), allowing for a small change in their shape. All keep that one lattice. Each method's own would change its values. A stretch's anharmonic levels solve Schrödinger's equation on r²SCAN's curve along that mode alone. That leaves out its coupling to bends, rotation and the neighbours' own motion, which matters most for H between two atoms or in a strong hydrogen bond. There is no dispersion term, spin–orbit coupling, temperature or zero-point expansion of the lattice.", "lab_check": "For modes of H, r²SCAN passed a check against 43 measured lines, mostly stretches, in Si, Ge, III–V and II–VI compounds and oxides. Taking the anharmonic fundamental where one is given, it was 3.3% off on average and 12% at worst, and its changes between defects in one host were 15% off, with the right sign in all 61 that were over 3%. Ten of those stretches have only a harmonic value, which was 5% too high on average. With the same anharmonic shifts, HSE06 was about 4% off (mostly too high), PBEsol 6% (mostly too low) and RPBE 3%. For modes of heavier atoms, r²SCAN passed a check against 45 measured lines in semiconductors, with none in an oxide. It found no mode for one. Its harmonic values of the rest were 2.0% off on average and 9% at worst, and its changes between defects in one host were 8% off, with the right sign in 269 of the 270 that were over 3%. HSE06 was about 2% off, and PBEsol and RPBE 3 to 4% too low. Over both H and heavier atoms, 45 isotope shifts were 4.6% off. Most of the measured lines were read in abstracts, reviews and tables, and no mode in a gap of the host's bands was among them.", "known_error": "In 95 defects in oxides, nitrides and other crystals with wide gaps, a cell of about twice this size changed local modes by 0.5% on average and 2.6% at most, but for one that relaxed otherwise. A 2×2×2 k-mesh changed those of about 120 defects by 0.2% on average and 3% at most. Harder PAW files at 950 eV changed 115 defects' modes by 0.5% on average and 7% at most. Moving every atom changed three defects' by at most 0.2%. A mode near a band's edge can count as local in one cell and not in another, and one can be missed if it's weakly localised, above all in a gap, or if it lies mostly on a displaced neighbour. Under 1,000 cm⁻¹ HSE06's values, which come from its forces, are now and then rough. ", "definitions": "A local mode here lies outside the perfect crystal's phonon bands (over 1% above their top, or in a gap and 2.5% clear of them), and has at least 30% of its kinetic energy on the light atoms and their neighbours. The defect's other atoms may have modes of their own, which are given apart, and only where they were calculated and lie over 2% above the bands. The point group is that of the atoms within about 3 Å of the defect, to 0.05 Å. Modes that it makes degenerate are given as one, at their mean, since the cell's shape and its k-points can split them, and can lower the point group too. Wavenumbers are harmonic unless they're called anharmonic, and are for each element's commonest isotope. Whether a mode shows in infrared absorption or Raman scattering isn't calculated. A light atom's force constants and own wavenumbers are with every other atom held, along its three principal axes, and aren't lines of a spectrum. Its quartiles are those of the wavenumbers among which its kinetic energy along that axis is shared once all atoms move. Inside the host's bands these are rough, since they rest mostly on the perfect crystal's force constants, and are no sharp lines. A small v is a vacancy.", "structure_in_r²SCAN": {"shape": "One H lies between the sites, with 1 Si at 1.39 Å. One Si lies 0.79 Å from an 8-fold site of Hf, with 1 H at 1.39 Å and 3 O at 1.66 to 1.72 Å. Those two atoms are 1.39 Å apart.", "point_group": "C1", "atoms_Å": {"H#1": "0.000 0.000 0.000", "Si#2": "1.056 -0.746 -0.517", "O#3": "2.554 -0.456 0.144", "O#4": "0.668 -2.361 -0.668", "O#5": "1.641 -0.404 -2.096", "Si#6": "0.411 -0.308 -3.238"}, "largest_force_left_eV/Å": 0.008}, "electrons_in_r²SCAN": {"net_spin_μB": 0, "least_gap_within_one_spin_at_the_k_point_eV": 4.86, "energies_of_other_net_spins_above_it_unrelaxed_eV": {"2 μB": 5.39}}, "top_of_the_host's_phonon_bands_in_r²SCAN": "1117 cm⁻¹, from the force constants of a perfect cell of 180 sites. Those lack the long-range field of the longest longitudinal optical waves, which may lie higher, or in a gap. Without that field a gap among the optical bands can also close, and a mode in it then isn't listed.", "local_modes": [{"r²SCAN_wavenumber_cm⁻¹": 2730, "degeneracy": 1, "lies": "144% above the host's phonon bands", "motion": "It mainly stretches Si#2–H#1.", "shares_of_its_kinetic_energy": {"H#1": 0.96, "Si#2": 0.04}, "moves_for_a_longest_of_1": {"H#1": "-0.75 0.55 0.37"}, "changes_of_bonds_with_those_moves": {"H#1–Si#2": 1.04}, "direction_of_H#1's_move": "68° from the c axis", "isotopes_in_r²SCAN": [{"change": "D in place of H at H#1", "wavenumber_cm⁻¹": 1966, "shift_cm⁻¹": -763.4, "ratio_of_H's_to_D's": 1.388}, {"change": "³⁰Si in place of ²⁸Si at Si#2", "wavenumber_cm⁻¹": 2727, "shift_cm⁻¹": -3.2}], "anharmonic_in_r²SCAN": {"fundamental_cm⁻¹": 2657, "change_from_the_harmonic_%": -2.7, "first_overtone_cm⁻¹": 5238, "fundamental_with_D_cm⁻¹": 1928, "ratio_of_H's_to_D's": 1.378, "change_in_Si#2–H#1_in_Å_and_energy_in_eV": ["-0.287 1.710", "-0.143 0.341", "0.000 0.000", "0.143 0.223", "0.287 0.730", "0.430 1.356"]}, "by_method_cm⁻¹": {"r²SCAN": 2730, "HSE06": 2712, "PBEsol": 2538, "RPBE": 2666}, "methods'_range_as_%_of_their_mean": 7.2}, {"r²SCAN_wavenumber_cm⁻¹": 850, "degeneracy": 1, "lies": "in the gap between the host's phonon bands, from 681 to 877 cm⁻¹", "motion": "H#1 moves across its bond to Si#2: a bend, or wag.", "shares_of_its_kinetic_energy": {"H#1": 0.56, "O#4": 0.1, "O#3": 0.03, "Si#2": 0.02}, "moves_for_a_longest_of_1": {"H#1": "-0.66 -0.65 -0.38", "O#3": "-0.03 -0.02 -0.04", "O#4": "-0.04 -0.09 -0.04"}, "changes_of_bonds_with_those_moves": {"Si#2–O#4": 0.13}, "direction_of_H#1's_move": "68° from the c axis", "isotopes_in_r²SCAN": [{"change": "D in place of H at H#1", "no_value": "It then mixes with other modes, or no longer counts as local."}, {"change": "³⁰Si in place of ²⁸Si at Si#2", "wavenumber_cm⁻¹": 849, "shift_cm⁻¹": -0.6}, {"change": "¹⁸O in place of ¹⁶O at O#4", "wavenumber_cm⁻¹": 844, "shift_cm⁻¹": -6.0}], "by_method_cm⁻¹": {"r²SCAN": 850, "HSE06": 835, "PBEsol": 772, "RPBE": 826}, "methods'_range_as_%_of_their_mean": 9.5}, {"r²SCAN_wavenumber_cm⁻¹": 831, "degeneracy": 1, "lies": "in the gap between the host's phonon bands, from 681 to 877 cm⁻¹", "motion": "It's mostly a motion of other atoms, with under a tenth of its kinetic energy on H#1 and Si#2.", "shares_of_its_kinetic_energy": {"O#5": 0.55, "Si#6": 0.17, "O#3": 0.04, "H#1": 0.03, "Si#2": 0.03}, "moves_for_a_longest_of_1": {"H#1": "-0.11 0.34 -0.88", "Si#2": "0.13 0.01 0.12", "O#3": "-0.25 -0.05 -0.06", "O#4": "-0.02 0.08 0.04", "O#5": "-0.67 0.08 -0.73", "Si#6": "0.35 0.01 0.23"}, "changes_of_bonds_with_those_moves": {"Si#2–O#3": -0.42, "Si#2–O#5": 0.53}, "isotopes_in_r²SCAN": [{"change": "D in place of H at H#1", "no_value": "It then mixes with other modes, or no longer counts as local."}, {"change": "³⁰Si in place of ²⁸Si at Si#2", "wavenumber_cm⁻¹": 831, "shift_cm⁻¹": -0.8}, {"change": "¹⁸O in place of ¹⁶O at O#5", "wavenumber_cm⁻¹": 803, "shift_cm⁻¹": -28.3}], "by_method_cm⁻¹": {"r²SCAN": 831, "HSE06": 829, "PBEsol": 818, "RPBE": 832}, "methods'_range_as_%_of_their_mean": 1.8}, {"r²SCAN_wavenumber_cm⁻¹": 725, "degeneracy": 1, "lies": "in the gap between the host's phonon bands, from 681 to 877 cm⁻¹", "motion": "It mainly stretches O#5–Si#2.", "shares_of_its_kinetic_energy": {"O#5": 0.41, "Si#2": 0.21, "Si#6": 0.04, "H#1": 0.02, "O#3": 0.02}, "moves_for_a_longest_of_1": {"H#1": "-0.62 0.18 -0.70", "Si#2": "-0.32 -0.22 0.38", "O#3": "0.00 0.01 -0.23", "O#4": "0.06 0.06 -0.11", "O#5": "0.66 0.19 -0.72", "Si#6": "-0.23 -0.02 -0.02"}, "changes_of_bonds_with_those_moves": {"Si#2–O#4": -0.32, "Si#2–O#5": 1.43}, "direction_of_Si#2's_move": "45° from the c axis", "isotopes_in_r²SCAN": [{"change": "D in place of H at H#1", "no_value": "It then mixes with other modes, or no longer counts as local."}, {"change": "³⁰Si in place of ²⁸Si at Si#2", "wavenumber_cm⁻¹": 720, "shift_cm⁻¹": -5.0}, {"change": "¹⁸O in place of ¹⁶O at O#5", "wavenumber_cm⁻¹": 711, "shift_cm⁻¹": -13.9}]}], "light_atoms_in_r²SCAN": [{"atom": "H#1", "neighbours_Å": {"Si#2": 1.393}, "principal_axes": [{"axis": "-0.75 0.55 0.37", "force_constant_eV/Å²": 26.7, "own_wavenumber_cm⁻¹": 2682, "quartiles_cm⁻¹": [2730, 2730, 2730]}, {"axis": "0.51 0.83 -0.22", "force_constant_eV/Å²": 2.96, "own_wavenumber_cm⁻¹": 894, "quartiles_cm⁻¹": [850, 890, 970]}, {"axis": "0.43 -0.03 0.90", "force_constant_eV/Å²": 2.7, "own_wavenumber_cm⁻¹": 854, "quartiles_cm⁻¹": [850, 890, 890]}], "harmonic_zero_point_energy_saved_by_D_meV": 79}, {"atom": "Si#2", "neighbours_Å": {"H#1": 1.393, "O#3": 1.663, "O#4": 1.667, "O#5": 1.717}, "principal_axes": [{"axis": "-0.84 0.42 0.34", "force_constant_eV/Å²": 47.8, "own_wavenumber_cm⁻¹": 682, "quartiles_cm⁻¹": [290, 430, 530]}, {"axis": "0.52 0.79 0.33", "force_constant_eV/Å²": 36.1, "own_wavenumber_cm⁻¹": 592, "quartiles_cm⁻¹": [320, 550, 670]}, {"axis": "0.13 -0.46 0.88", "force_constant_eV/Å²": 22.6, "own_wavenumber_cm⁻¹": 469, "quartiles_cm⁻¹": [190, 380, 610]}]}], "bonds_by_method_Å": {"H#1–Si#2": {"r²SCAN": 1.393, "HSE06": 1.398, "PBEsol": 1.421, "RPBE": 1.4}}, "host_crystal": {"primitive_cell_Å": ["3.2906 3.2906 2.9854", "-3.2906 -3.2906 2.9854", "3.2906 -3.2906 -2.9854"], "supercell_matrices": {"96 sites": [[-2, 0, 0], [0, 0, -2], [-2, -2, -2]]}}, "run_times": ["r²SCAN relaxation, force constants and local modes, in VASP, in the small cell (97 atoms): 9,384 s on 16 vCPUs (AMD EPYC).", "HSE06 relaxation and displacements, in VASP, in the small cell (97 atoms): 3,321 s on 32 vCPUs (AMD EPYC).", "PBEsol relaxation and displacements, in VASP, in the small cell (97 atoms): 652 s on 16 vCPUs (AMD EPYC).", "RPBE relaxation and displacements, in VASP, in the small cell (97 atoms): 1,026 s on 16 vCPUs (AMD EPYC).", "r²SCAN single point at another spin, in VASP, in the small cell (97 atoms): 446 s on 16 vCPUs (Intel Xeon)."]}